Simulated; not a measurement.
{"formula": "RhTi4S8", "space_group": "C2/m", "property": "plasma frequency and Fermi velocity", "method": {"name": "r²SCAN", "program": "The DFT code and BoltzTraP2 26.3.1", "known_error": "In our tests on 28 metals, its plasma frequencies missed the measured ones by 13% in the median and were mostly too high, most of all in the magnets Fe and FeSn, at 1.7 and 2.6 times the measured."}, "notes": ["BoltzTraP2 interpolated the bands from 687 irreducible k-points. The sums over the Fermi surface are at 300 K, without spin–orbit coupling. The plasma frequency is Drude's, unscreened. All electrons are taken to have one mean free path λ, which isn't calculated. Correlations that make electrons heavier are left out.", "These are the figures of the magnetic order that is given, and can change much with that order."], "caution": "The crystal's structure or ground state is in some doubt; see the notes after the results.", "values": {"plasma_frequency_eV": 2.08, "rms_fermi_velocity_1e5_m_per_s": 2.52, "resistivity_times_mean_free_path_1e-16_ohm_m2": 31.5, "lowest_plasma_frequency_eV": 1.67, "highest_plasma_frequency_eV": 2.65, "resistivity_times_mean_free_path_along_best_axis_1e-16_ohm_m2": 20.9, "resistivity_times_mean_free_path_along_worst_axis_1e-16_ohm_m2": 44.6, "spin_polarisation_of_current_percent": -11}, "structure": {"cell": {"a": 11.423, "b": 6.856, "c": 8.148, "beta": 133.63}, "sites": [["Rh", "2a", 0, 0, 0], ["Ti", "4h", 0, 0.2603, 0.5], ["Ti", "4i", 0.2617, 0, 0.0053], ["S", "4i", 0.0311, 0, 0.3262], ["S", "4i", 0.4552, 0, 0.6661], ["S", "8j", 0.2077, 0.2449, 0.1685]], "relaxed_in": "r²SCAN", "starting_structure": "a guess, made by putting other elements into another crystal's structure, and relaxing or resizing it with learned potentials"}, "ground_state": {"method": "r²SCAN", "program": "dft", "energy_above_hull_meV_per_atom": 0, "magnetic_order": "ferromagnetic", "kind_of_order_is_decided_in_this_method": false}, "notes_on_the_results": {"notes": ["The plasma frequency is 2.65 eV at 3° from c, 1.78 along b and 1.67 at 3° from the normal to the bc plane, with a root mean square of 2.08.", "The resistivity times λ is 20.9 × 10⁻¹⁶ Ω m² along c, 39.9 along b and 44.6 normal to the bc plane, with a harmonic mean of 31.5.", "The mean plasma frequency is 1.39 eV for the majority spin and 1.55 eV for the minority spin, which add in squares. In these sums the two spins have 0.18 and 0.28 states per eV and atom, with root-mean-square velocities of 2.69 and 2.41 × 10⁵ m/s. With one relaxation time, the current's spin polarisation is 11%, in favour of the minority spin.", "The remaining notes are on the crystal's structure and ground state.", "The magnetic order is undecided, since the lowest states are too close to rank with confidence. DFT often gives a metal weak moments that the real one lacks, so this one's may not be real."]}, "run_times": {"this_property": ["r²SCAN single point with band energies, 5 runs (13 atoms, 360 k-points, spin-polarised): from 35 s (bands at 100 k-points) to 73 s (bands at 320 k-points) on 16 vCPUs (AMD EPYC), summing to 4.6 min.", "BoltzTraP2, band interpolation and Boltzmann transport, 3 runs (13 atoms, 10 bands): from 4 s (100 irreducible k-points) to 6 s (687 irreducible k-points) on 4 vCPUs (AMD EPYC), summing to 14 s.", "Together these used 74 vCPU-minutes."]}}